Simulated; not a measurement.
{"series": "Adsorption of the fluorocarbons on Si₀.₅Ge₀.₅(100), with OH on each dimer's Si and H on its Ge, on alternate sides of the row", "what_changes": "the carbon frame", "about": "These values are gathered from the members' own records, and the series may have further members that aren't given here. A pair of members is compared in the methods that have both. The methods disagree on it if two put it in opposite orders, each by more than any stated margin, and it's otherwise too close to tell if one is within that margin. Signs are counted likewise. A percentage is null where the mean size is within the margin. Agreement between methods doesn't show that they're right.", "quantities": [{"quantity": "adsorption energy, in eV", "methods_and_checks": ["Plane-wave PAW DFT, with one adsorbate in a periodic slab's cell. A learned potential proposed the poses, r²SCAN+rVV10 relaxed the best, and the other functionals took its lowest structure, which they relaxed again on metals and left as it was elsewhere, so another form may be lower in them. Each value is for the lowest structure found in which the adsorbate stays whole, counted from the clean slab and the free adsorbate, and is negative for binding. A member that reacted in every start, or in effect in its lowest structure, is missing. Reactions weren't searched for and no barrier was calculated, so a member with no remark on a lower product may be only metastable too. Members can also differ in their cell, as each one's coverage shows, and unlike surfaces in their slab's thickness and in how fully they're ended."], "members": [{"member": "CF4", "note": "0.8 per nm²; no bond to the surface; its class is unchecked against measurements", "r²SCAN+rVV10": -0.25, "rev-vdW-DF2": -0.17, "RPBE-D3": -0.12, "HSE06-D3": -0.16, "ωB97M-V": -0.24}, {"member": "C4F6", "note": "0.8 per nm²; hydrogen-bonded; the search also met a lower product of a reaction, at -1.41 eV in r²SCAN+rVV10; its class is unchecked against measurements", "r²SCAN+rVV10": -0.5, "rev-vdW-DF2": -0.39, "RPBE-D3": -0.34, "HSE06-D3": -0.42, "ωB97M-V": -0.5}, {"member": "C4F8", "note": "0.8 per nm²; no bond to the surface; its class is unchecked against measurements", "r²SCAN+rVV10": -0.45, "rev-vdW-DF2": -0.33, "RPBE-D3": -0.22, "HSE06-D3": -0.32, "ωB97M-V": -0.47}], "agreement": {"margin": 0.05, "all methods": {"on_each_member's_sign": {"agree": 3, "disagree": 0}, "on_each_pair's_order": {"agree": 2, "disagree": 0, "too_close_to_tell": 1}}, "rev-vdW-DF2 against r²SCAN+rVV10": {"on_each_member's_sign": {"agree": 3, "disagree": 0}, "on_each_pair's_order": {"agree": 2, "disagree": 0, "too_close_to_tell": 1}, "mean_difference": 0.103, "mean_absolute_difference_as_percent_of_the_mean_size": 25.8, "mean_absolute_difference_in_changes_between_members_as_percent_of_their_mean_size": 16.0}, "RPBE-D3 against r²SCAN+rVV10": {"on_each_member's_sign": {"agree": 3, "disagree": 0}, "on_each_pair's_order": {"agree": 2, "disagree": 0, "too_close_to_tell": 1}, "mean_difference": 0.173, "mean_absolute_difference_as_percent_of_the_mean_size": 43.3, "mean_absolute_difference_in_changes_between_members_as_percent_of_their_mean_size": 40.0}, "HSE06-D3 against r²SCAN+rVV10": {"on_each_member's_sign": {"agree": 3, "disagree": 0}, "on_each_pair's_order": {"agree": 2, "disagree": 0, "too_close_to_tell": 1}, "mean_difference": 0.1, "mean_absolute_difference_as_percent_of_the_mean_size": 25.0, "mean_absolute_difference_in_changes_between_members_as_percent_of_their_mean_size": 20.0}, "ωB97M-V against r²SCAN+rVV10": {"on_each_member's_sign": {"agree": 3, "disagree": 0}, "on_each_pair's_order": {"agree": 2, "disagree": 0, "too_close_to_tell": 1}, "mean_difference": -0.00333, "mean_absolute_difference_as_percent_of_the_mean_size": 2.5, "mean_absolute_difference_in_changes_between_members_as_percent_of_their_mean_size": 12.0}}}]}